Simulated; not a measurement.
{"series": "Grain boundaries in MoSi2 (C11b): symmetric tilt about [001]", "what_changes": "the tilt angle, which is 0° on (100)", "about": "These values are gathered from the members' own records, and the series may have further members that aren't given here. A pair of members is compared in the methods that have both. The methods disagree on it if two put it in opposite orders, each by more than any stated margin, and it's otherwise too close to tell if one is within that margin. Signs are counted likewise. A percentage is null where the mean size is within the margin. Agreement between methods doesn't show that they're right.", "quantities": [{"quantity": "the boundary's energy, in J/m²", "methods_and_checks": ["DFT at 0 K in the DFT code, on the lowest form that a search with potentials found, but for any that was set aside. r²SCAN relaxed it, and PBEsol and RPBE are single points, scaled to their own bulk volumes. The boundary has the crystal's own composition. The parted faces keep the boundary's repeat, with no larger reconstruction, and may keep part of the boundary. A larger repeat or a further search may find a weaker cut. Our energies of conducting compounds' boundaries have no lab check, as we found no usable measurement."], "members": [{"member": "22.6°, Σ13 (510)[001] symmetric tilt boundary", "r²SCAN": 1.698, "PBEsol": 1.647, "RPBE": 1.497}, {"member": "53.1°, Σ5 (210)[001] symmetric tilt boundary", "r²SCAN": 1.754, "PBEsol": 1.729, "RPBE": 1.555}, {"member": "61.9°, Σ17 (530)[001] symmetric tilt boundary", "r²SCAN": 1.778, "PBEsol": 1.741, "RPBE": 1.57}], "agreement": {"margin": 0.02, "all methods": {"on_each_member's_sign": {"agree": 3, "disagree": 0}, "on_each_pair's_order": {"agree": 2, "disagree": 0, "too_close_to_tell": 1}}, "PBEsol against r²SCAN": {"on_each_member's_sign": {"agree": 3, "disagree": 0}, "on_each_pair's_order": {"agree": 2, "disagree": 0, "too_close_to_tell": 1}, "mean_difference": -0.0377, "mean_absolute_difference_as_percent_of_the_mean_size": 2.2, "mean_absolute_difference_in_changes_between_members_as_percent_of_their_mean_size": 32.5}, "RPBE against r²SCAN": {"on_each_member's_sign": {"agree": 3, "disagree": 0}, "on_each_pair's_order": {"agree": 2, "disagree": 0, "too_close_to_tell": 1}, "mean_difference": -0.203, "mean_absolute_difference_as_percent_of_the_mean_size": 11.6, "mean_absolute_difference_in_changes_between_members_as_percent_of_their_mean_size": 11.2}}}, {"quantity": "the work of separation, in J/m²", "methods_and_checks": ["DFT at 0 K in the DFT code, on the lowest form that a search with potentials found, but for any that was set aside. r²SCAN relaxed it, and PBEsol and RPBE are single points, scaled to their own bulk volumes. The boundary has the crystal's own composition. The parted faces keep the boundary's repeat, with no larger reconstruction, and may keep part of the boundary. A larger repeat or a further search may find a weaker cut. Our energies of conducting compounds' boundaries have no lab check, as we found no usable measurement."], "members": [{"member": "22.6°, Σ13 (510)[001] symmetric tilt boundary", "r²SCAN": 3.92, "PBEsol": 4.35, "RPBE": 3.4}, {"member": "53.1°, Σ5 (210)[001] symmetric tilt boundary", "r²SCAN": 3.3, "PBEsol": 3.67, "RPBE": 2.86}, {"member": "61.9°, Σ17 (530)[001] symmetric tilt boundary", "r²SCAN": 3.18, "PBEsol": 3.56, "RPBE": 2.76}], "agreement": {"margin": 0.04, "all methods": {"on_each_member's_sign": {"agree": 3, "disagree": 0}, "on_each_pair's_order": {"agree": 3, "disagree": 0}}, "PBEsol against r²SCAN": {"on_each_member's_sign": {"agree": 3, "disagree": 0}, "on_each_pair's_order": {"agree": 3, "disagree": 0}, "mean_difference": 0.393, "mean_absolute_difference_as_percent_of_the_mean_size": 11.3, "mean_absolute_difference_in_changes_between_members_as_percent_of_their_mean_size": 8.1}, "RPBE against r²SCAN": {"on_each_member's_sign": {"agree": 3, "disagree": 0}, "on_each_pair's_order": {"agree": 3, "disagree": 0}, "mean_difference": -0.46, "mean_absolute_difference_as_percent_of_the_mean_size": 13.3, "mean_absolute_difference_in_changes_between_members_as_percent_of_their_mean_size": 13.5}}}, {"quantity": "the excess volume, in Å³/Å²", "methods_and_checks": ["DFT at 0 K in the DFT code, on the lowest form that a search with potentials found, but for any that was set aside. r²SCAN relaxed it, and PBEsol and RPBE are single points, scaled to their own bulk volumes. The boundary has the crystal's own composition. The parted faces keep the boundary's repeat, with no larger reconstruction, and may keep part of the boundary. A larger repeat or a further search may find a weaker cut. Our energies of conducting compounds' boundaries have no lab check, as we found no usable measurement."], "members": [{"member": "22.6°, Σ13 (510)[001] symmetric tilt boundary", "r²SCAN": 0.2}, {"member": "53.1°, Σ5 (210)[001] symmetric tilt boundary", "r²SCAN": 0.16}, {"member": "61.9°, Σ17 (530)[001] symmetric tilt boundary", "r²SCAN": 0.19}]}]}